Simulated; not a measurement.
{"material": "I-42m Cu₂HgGeS₄(001) on I-42d CaGeN₂(001)", "family": "junctions of semiconductors and insulators", "design": {"substrate": "CaGeN2", "film": "Cu2HgGeS4", "fit": 1}, "method": "One abrupt interface between two stoichiometric slabs in vacuum, at 0 K, with the film strained to the substrate. Indices are on the axes of each space group's standard setting. Each crystal was relaxed beforehand in r²SCAN+rVV10 in VASP. The learned potential PET-MAD ranked its faces and endings, and with D3 chose the arrangement, and but for magnetic metals and some other magnets set the film's thinning and inner displacements and each slab's far face, which DFT holds as they are. r²SCAN+rVV10 in our DFT code (PAW, 480 eV, dipole correction) relaxed up to 6 Å on each side of the interface, and the same atoms of each slab alone, for up to three pairs of endings. The values are those of the pair with the highest work of separation less the cost of its two cuts, which is the potential's less what the bare slabs gain in DFT. Band edges are those of the unstrained bulk crystals in HSE06, plus any spin–orbit shift from r²SCAN in VASP, lined up by the atoms' potentials in each slab's middle, and followed to the interface along any field there.", "check_against_measurements": {"summary": "The valence offsets were compared with published measurements on 103 pairs, whatever face was measured, and the conduction offsets on 40, many of them derived from measured gaps. They were 0.91 and 0.93 eV off (root mean square). Half of the valence offsets were within 0.38 eV, but 19 missed by over 1 eV, and the worst by 3.9 eV. Sorted afterwards, those with a face that is said to be made neutral by a partly filled plane, or with a warning of a field, did no better than predicting no change, and those with a gap of over 6 eV were about 1.2 eV off. The work and the dipole are unchecked. About a fifth of the library was added after this comparison: most of its magnets, ordered alloys and semimetals, every crystal of over 24 atoms, and those with Pr, Nd or a noble gas.", "properties": {"valence offset": {"bar": "missed, with a mean error in a change of 0.92 eV, against a bar of 0.35 and 1.76 for predicting no change", "least_change_taken_as_resolved": "0.95 eV"}, "conduction offset": {"bar": "missed, with a mean error in a change of 0.70 eV, against a bar of 0.35 and 1.42 for predicting no change", "least_change_taken_as_resolved": "0.95 eV"}}}, "warnings": ["Spin–orbit coupling may close or invert Cu₂HgGeS₄'s gap, which these edges don't allow for, so they may be out by a few tenths of an eV.", "Nothing tests how far the two crystals would react in time, or whether this interface could be grown. Other faces, endings or oxygen contents can give very different values."], "caution": "Some of these results are doubtful; see the notes after them.", "substrate": {"formula": "CaGeN2", "space_group": "I-42d", "lattice_lengths_A": [5.435, 5.435, 7.067], "face": "(001)", "cells_in_the_ending": 1, "outer_planes_before_relaxing": "N, CaGe at 0.9 Å, N₂ at 1.8 Å, CaGe at 2.7 Å (the cut goes through a plane of N₂, and leaves it partly filled, with N)", "on_the_relaxed_bare_face": "each element's outermost atom lies at a depth of 0.0 Å for N, 0.4 Å for Ca and 0.7 Å for Ge", "hse06_gap_eV": 4.01, "r2scan_rvv10_gap_without_spin_orbit_coupling_eV": 3.28, "spin_orbit_coupling_included": true, "bare_ionisation_energy_eV": 5.29, "bare_electron_affinity_eV": 1.28}, "film": {"formula": "Cu2HgGeS4", "space_group": "I-42m", "lattice_lengths_A": [5.491, 5.491, 10.44], "face": "(001)", "cells_in_the_ending": 1, "outer_planes_before_relaxing": "Cu, S₂ at 1.2 Å, HgGe at 2.6 Å (the cut goes through a plane of Cu₂, and leaves it partly filled, with Cu)", "on_the_relaxed_bare_face": "each element's outermost atom lies at a depth of 0.0 Å for Cu, 0.1 Å for S, 1.5 Å for Hg and 1.6 Å for Ge", "note": "The lattice lengths are the unstrained crystal's, and the bare levels the strained film's.", "hse06_gap_eV": 1.08, "r2scan_rvv10_gap_without_spin_orbit_coupling_eV": 0.31, "spin_orbit_coupling_included": true, "bare_ionisation_energy_eV": 5.48, "bare_electron_affinity_eV": 4.39}, "fit": "1 cell of Cu₂HgGeS₄(001) on 1 of CaGeN₂(001), with [100] along [010], in 29.5 Å² and 84 atoms; the film is strained by −1.0% and −1.0% in the plane and +1.5% along its normal", "values": {"valence_offset_eV": 0.82, "conduction_offset_eV": -2.1, "work_of_separation_J_per_m2": 1.22, "shortest_distance_across_A": 1.88, "interface_dipole_eV": 1.01, "alignment": "straddling (type I), with the lower conduction edge in Cu₂HgGeS₄ and the higher valence edge in Cu₂HgGeS₄"}, "standard_errors": {}, "definitions": {"valence_offset_eV": "The film's valence edge less the substrate's.", "conduction_offset_eV": "The film's conduction edge less the substrate's.", "work_of_separation_J_per_m2": "The energy to part the interface into two relaxed slabs, with the film still strained.", "shortest_distance_across_A": "The shortest distance between an atom of the substrate and one of the film.", "interface_dipole_eV": "How far joining raises the film's levels against the substrate's, from where a common vacuum level puts them."}, "search": ["the learned potential PET-MAD, with D3's dispersion, relaxed 32 placings, and has a work of separation of 1.26 J/m² for this one", "CaGeN₂ ends, before relaxing and in one cell of its face, in N, CaGe at 0.9 Å, N₂ at 1.8 Å, CaGe at 2.7 Å (the cut goes through a plane of N₂, and leaves it partly filled, with N)", "Cu₂HgGeS₄ ends, before relaxing and in one cell of its face, in Cu, S₂ at 1.2 Å, HgGe at 2.6 Å (the cut goes through a plane of Cu₂, and leaves it partly filled, with Cu)"], "other_endings": [], "bonding": "shortest distance across 1.88 Å (Cu–N, the film's atom first); contacts within 1.17 times their covalent radii and 0.7 Å of both atoms' shortest: Cu–N 3.4 per nm² at 1.88 Å, S–Ca 3.4 per nm² at 2.86 Å", "structure": {"cell_A": [[5.435, 0.0, 0.0], [0.0, 5.435, 0.0], [0.0, 0.0, 60.48]], "symbols": "N Ca Ge N N Ca Ge N N Ca Ge N N Ca Ge N N Ca Ge N N Ca Ge N N Ca Ge N N Ca Ge N N Ca Ge N N Ca Ge N N Ca Ge N Cu S S Hg Ge S S Cu Cu S S Hg Ge S S Cu Cu S S Hg Ge S S Cu Cu S S Hg Ge S S Cu Cu S S Hg Ge S S Cu", "substrate_atoms": 44, "positions_from_the_learned_potential_A": [[0.78, 1.96, 7.63], [2.79, 2.73, 8.02], [0.26, 0.45, 8.31], [4.09, 0.88, 9.11], [1.36, 4.58, 9.02], [0.1, 2.78, 9.95], [2.73, 5.41, 9.98], [3.63, 4.01, 10.8], [1.81, 1.28, 10.93], [5.41, 0.0, 11.76], [2.73, 2.69, 11.75], [1.35, 3.63, 12.6], [4.07, 1.78, 12.67], [2.72, 5.44, 13.52], [0.0, 2.72, 13.52], [0.93, 1.36, 14.4], [4.51, 4.08, 14.4], [2.72, 2.72, 15.28], [0.0, 5.44, 15.28], [4.08, 0.93, 16.17], [1.36, 4.51, 16.17], [0.0, 2.72, 17.05], [2.72, 5.44, 17.05], [3.65, 4.08, 17.93], [1.79, 1.36, 17.93], [0.0, 5.44, 18.82], [2.72, 2.72, 18.82], [1.36, 3.65, 19.7], [4.08, 1.79, 19.7], [2.72, 5.44, 20.58], [0.0, 2.72, 20.58], [0.92, 1.36, 21.47], [4.51, 4.07, 21.45], [2.69, 2.74, 22.34], [5.41, 5.43, 22.35], [3.99, 0.92, 23.12], [1.3, 4.54, 23.31], [0.02, 2.65, 24.11], [2.7, 0.02, 24.12], [3.6, 4.15, 25.05], [1.86, 1.46, 24.99], [0.1, 5.36, 26.18], [3.09, 2.55, 25.78], [4.62, 1.92, 26.38], [0.72, 2.83, 52.85], [4.85, 1.18, 52.71], [2.04, 4.48, 52.71], [3.45, 2.84, 51.36], [0.73, 0.12, 51.23], [4.93, 4.31, 49.82], [1.97, 1.36, 49.82], [3.45, 0.12, 48.62], [0.73, 2.83, 48.62], [2.22, 4.06, 47.4], [4.68, 1.61, 47.4], [0.73, 0.12, 45.97], [3.45, 2.83, 45.97], [2.22, 1.61, 44.54], [4.67, 4.06, 44.54], [0.73, 2.83, 43.32], [3.45, 0.12, 43.32], [4.94, 1.34, 42.1], [1.96, 4.33, 42.1], [3.45, 2.83, 40.67], [0.73, 0.12, 40.67], [4.94, 4.33, 39.24], [1.95, 1.34, 39.24], [3.45, 0.12, 38.02], [0.73, 2.83, 38.03], [2.22, 4.06, 36.8], [4.68, 1.61, 36.8], [0.73, 0.12, 35.38], [3.45, 2.83, 35.37], [2.22, 1.61, 33.94], [4.67, 4.06, 33.94], [0.74, 2.85, 32.73], [3.45, 0.11, 32.72], [4.94, 1.37, 31.54], [1.98, 4.31, 31.5], [3.37, 2.71, 30.03], [0.71, 0.1, 30.12], [4.85, 4.38, 28.75], [1.89, 1.25, 28.61], [0.25, 2.53, 27.81]], "relaxed_positions_A": [[0.78, 1.96, 7.63], [2.79, 2.73, 8.02], [0.26, 0.45, 8.31], [4.09, 0.88, 9.11], [1.36, 4.58, 9.02], [0.1, 2.78, 9.95], [2.73, 5.41, 9.98], [3.63, 4.01, 10.8], [1.81, 1.28, 10.93], [5.41, 0.0, 11.76], [2.73, 2.69, 11.75], [1.35, 3.63, 12.6], [4.07, 1.78, 12.67], [2.72, 5.44, 13.52], [0.0, 2.72, 13.52], [0.93, 1.36, 14.4], [4.51, 4.08, 14.4], [2.72, 2.72, 15.28], [0.0, 5.44, 15.28], [4.08, 0.93, 16.17], [1.36, 4.51, 16.17], [0.0, 2.72, 17.05], [2.72, 5.44, 17.05], [3.65, 4.08, 17.93], [1.79, 1.36, 17.93], [0.0, 5.44, 18.82], [2.72, 2.72, 18.82], [1.36, 3.65, 19.7], [4.08, 1.79, 19.7], [2.72, 5.44, 20.58], [0.0, 2.72, 20.58], [0.92, 1.36, 21.48], [4.51, 4.07, 21.46], [2.69, 2.74, 22.33], [5.41, 5.43, 22.35], [3.99, 0.93, 23.11], [1.3, 4.54, 23.32], [0.02, 2.65, 24.09], [2.7, 0.04, 24.11], [3.61, 4.17, 25.04], [1.86, 1.48, 24.96], [0.11, 5.37, 26.16], [3.09, 2.57, 25.76], [4.61, 1.92, 26.35], [0.72, 2.83, 52.87], [4.84, 1.17, 52.73], [2.03, 4.48, 52.73], [3.44, 2.83, 51.37], [0.72, 0.11, 51.25], [4.92, 4.3, 49.84], [1.96, 1.35, 49.84], [3.44, 0.11, 48.64], [0.73, 2.83, 48.64], [2.22, 4.05, 47.42], [4.67, 1.61, 47.42], [0.73, 0.11, 45.99], [3.44, 2.83, 45.99], [2.22, 1.6, 44.56], [4.67, 4.06, 44.56], [0.72, 2.83, 43.34], [3.44, 0.11, 43.34], [4.93, 1.33, 42.12], [1.95, 4.32, 42.12], [3.44, 2.83, 40.69], [0.73, 0.11, 40.69], [4.94, 4.32, 39.26], [1.95, 1.34, 39.26], [3.44, 0.11, 38.04], [0.72, 2.83, 38.05], [2.22, 4.05, 36.82], [4.67, 1.61, 36.82], [0.73, 0.11, 35.4], [3.44, 2.83, 35.39], [2.22, 1.6, 33.96], [4.67, 4.06, 33.96], [0.74, 2.84, 32.75], [3.44, 0.11, 32.74], [4.93, 1.35, 31.55], [1.98, 4.3, 31.51], [3.36, 2.69, 30.04], [0.7, 0.09, 30.14], [4.85, 4.37, 28.74], [1.88, 1.24, 28.61], [0.22, 2.5, 27.81]], "largest_force_eV_per_A": 0.031}, "notes_on_the_results": {"known_limit": "Our DFT code often warns that a k-mesh, which is shifted off Γ, lacks the crystal's symmetry. For 107 bulk crystals with that warning, the HSE06 gaps were within 0.1 eV of VASP's. Its effect on the slabs is untested. ", "warnings": ["CaGeN₂'s bare levels, and so the dipole, are those of its partly filled plane, and may be far from a real surface's. So may the line-up, where the crystals hardly bond.", "Cu₂HgGeS₄'s bare levels, and so the dipole, are those of its partly filled plane, and may be far from a real surface's. So may the line-up, where the crystals hardly bond."]}, "run_times": ["structure search with the learned potential PET-MAD and D3 (84 atoms): 153 s on 16 vCPUs (AMD EPYC).", "r²SCAN+rVV10 potentials and edges of a bulk crystal in our DFT code, 2 runs (8 atoms): 5 to 6 s each on 16 vCPUs (AMD EPYC).", "HSE06 band edges of a bulk crystal in our DFT code, 2 runs (8 atoms): 9 to 14 s each on 16 vCPUs (AMD EPYC, Intel Xeon).", "r²SCAN+rVV10 relaxation of a slab in our DFT code, 3 runs (40 to 84 atoms): 64 to 331 s each on 16 vCPUs (AMD EPYC, Intel Xeon).", "r²SCAN+rVV10 single point of a slab in our DFT code, 3 runs (40 to 84 atoms): 17 to 155 s each on 16 vCPUs (AMD EPYC)."]}